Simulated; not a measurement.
{"material": "R-3c AlF₃(01-12) on P-31m CdAs₂O₆(10-10)", "family": "junctions of semiconductors and insulators", "design": {"substrate": "CdAs2O6", "film": "AlF3", "fit": 1}, "method": "One abrupt interface between two stoichiometric slabs in vacuum, at 0 K, with the film strained to the substrate. Indices are on the axes of each space group's standard setting. Each crystal was relaxed beforehand in r²SCAN+rVV10 in VASP. The learned potential PET-MAD ranked its faces and endings, and with D3 chose the arrangement, and but for magnetic metals and some other magnets set the film's thinning and inner displacements and each slab's far face, which DFT holds as they are. r²SCAN+rVV10 in our DFT code (PAW, 480 eV, dipole correction) relaxed up to 6 Å on each side of the interface, and the same atoms of each slab alone, for up to three pairs of endings. The values are those of the pair with the highest work of separation less the cost of its two cuts, which is the potential's less what the bare slabs gain in DFT. Band edges are those of the unstrained bulk crystals in HSE06, plus any spin–orbit shift from r²SCAN in VASP, lined up by the atoms' potentials in each slab's middle, and followed to the interface along any field there.", "check_against_measurements": {"summary": "The valence offsets were compared with published measurements on 103 pairs, whatever face was measured, and the conduction offsets on 40, many of them derived from measured gaps. They were 0.91 and 0.93 eV off (root mean square). Half of the valence offsets were within 0.38 eV, but 19 missed by over 1 eV, and the worst by 3.9 eV. Sorted afterwards, those with a face that is said to be made neutral by a partly filled plane, or with a warning of a field, did no better than predicting no change, and those with a gap of over 6 eV were about 1.2 eV off. The work and the dipole are unchecked. About a fifth of the library was added after this comparison: most of its magnets, ordered alloys and semimetals, every crystal of over 24 atoms, and those with Pr, Nd or a noble gas.", "properties": {"valence offset": {"bar": "missed, with a mean error in a change of 0.92 eV, against a bar of 0.35 and 1.76 for predicting no change", "least_change_taken_as_resolved": "0.95 eV"}, "conduction offset": {"bar": "missed, with a mean error in a change of 0.70 eV, against a bar of 0.35 and 1.42 for predicting no change", "least_change_taken_as_resolved": "0.95 eV"}}}, "known_limit": "Our DFT code often warns that a k-mesh, which is shifted off Γ, lacks the crystal's symmetry. For 107 bulk crystals with that warning, the HSE06 gaps were within 0.1 eV of VASP's. Its effect on the slabs is untested.", "warnings": ["Nothing tests how far the two crystals would react in time, or whether this interface could be grown. Other faces, endings or oxygen contents can give very different values."], "caution": "Some of these results are doubtful; see the notes after them.", "substrate": {"formula": "CdAs2O6", "space_group": "P-31m", "lattice_lengths_A": [4.844, 4.844, 4.877], "face": "(10-10)", "cells_in_the_ending": 1, "outer_planes_before_relaxing": "AsO₂, CdO₂ at 1.6 Å, AsO₂ at 3.1 Å", "on_the_relaxed_bare_face": "each element's outermost atom lies at a depth of 0.0 Å for O, 0.9 Å for As and 2.2 Å for Cd", "hse06_gap_eV": 4.22, "r2scan_rvv10_gap_without_spin_orbit_coupling_eV": 3.05, "spin_orbit_coupling_included": true, "bare_ionisation_energy_eV": 10.84, "bare_electron_affinity_eV": 6.62}, "film": {"formula": "AlF3", "space_group": "R-3c", "lattice_lengths_A": [4.795, 4.795, 12.48], "face": "(01-12)", "cells_in_the_ending": 1, "outer_planes_before_relaxing": "F, F₂ at 1.4 Å, Al₂ at 1.7 Å, F₂ at 2.1 Å (the cut goes through a plane of F₂, and leaves it partly filled, with F)", "on_the_relaxed_bare_face": "each element's outermost atom lies at a depth of 0.0 Å for F and 1.6 Å for Al", "note": "The lattice lengths are the unstrained crystal's, and the bare levels the strained film's.", "hse06_gap_eV": 10.75, "r2scan_rvv10_gap_without_spin_orbit_coupling_eV": 9.22, "spin_orbit_coupling_included": false, "bare_ionisation_energy_eV": 13.6, "bare_electron_affinity_eV": 2.85}, "fit": "1 cell of AlF₃(01-12) on 1 of CdAs₂O₆(10-10), with [2-1-10] along [1-210], in 23.6 Å² and 93 atoms; the film is strained by +1.0% and −2.4% in the plane and +0.3% along its normal", "values": {"valence_offset_eV": -1.26, "conduction_offset_eV": 5.26, "work_of_separation_J_per_m2": 1.34, "shortest_distance_across_A": 1.87, "interface_dipole_eV": 1.5, "alignment": "straddling (type I), with the lower conduction edge in CdAs₂O₆ and the higher valence edge in CdAs₂O₆"}, "standard_errors": {}, "definitions": {"valence_offset_eV": "The film's valence edge less the substrate's.", "conduction_offset_eV": "The film's conduction edge less the substrate's.", "work_of_separation_J_per_m2": "The energy to part the interface into two relaxed slabs, with the film still strained.", "shortest_distance_across_A": "The shortest distance between an atom of the substrate and one of the film.", "interface_dipole_eV": "How far joining raises the film's levels against the substrate's, from where a common vacuum level puts them."}, "search": ["the learned potential PET-MAD, with D3's dispersion, relaxed 32 placings, and has a work of separation of 1.33 J/m² for this one", "CdAs₂O₆ ends, before relaxing and in one cell of its face, in AsO₂, CdO₂ at 1.6 Å, AsO₂ at 3.1 Å", "AlF₃ ends, before relaxing and in one cell of its face, in F, F₂ at 1.4 Å, Al₂ at 1.7 Å, F₂ at 2.1 Å (the cut goes through a plane of F₂, and leaves it partly filled, with F)"], "other_endings": [], "bonding": "shortest distance across 1.87 Å (Al–O, the film's atom first); contacts within 1.17 times their covalent radii and 0.7 Å of both atoms' shortest: Al–O 4.2 per nm² at 1.87 Å, F–As 4.2 per nm² at 1.95 Å", "structure": {"cell_A": [[4.844, 0.0, 0.0], [0.0, 4.877, 0.0], [0.0, 0.0, 56.0]], "symbols": "O O As Cd O O As O O O O As Cd O O As O O O O As Cd O O As O O O O As Cd O O As O O O O As Cd O O As O O F F F Al Al F F F F F F Al Al F F F F F F Al Al F F F F F F Al Al F F F F F F Al Al F F F F F F Al Al F F F", "substrate_atoms": 45, "positions_from_the_learned_potential_A": [[3.6, 1.44, 7.0], [1.26, 3.41, 6.98], [2.43, 2.43, 7.6], [4.84, 4.88, 8.6], [3.12, 3.44, 8.93], [1.72, 1.44, 8.93], [2.42, 2.44, 10.34], [0.92, 3.47, 10.45], [3.93, 1.4, 10.45], [1.51, 1.42, 11.53], [3.33, 3.46, 11.53], [4.84, 2.44, 11.67], [2.42, 0.0, 13.07], [0.6, 3.46, 13.07], [4.24, 1.42, 13.07], [4.84, 2.44, 14.47], [3.33, 3.46, 14.65], [1.51, 1.42, 14.65], [3.93, 1.42, 15.69], [0.91, 3.46, 15.69], [2.42, 2.44, 15.87], [4.84, 0.0, 17.27], [3.02, 3.46, 17.27], [1.82, 1.42, 17.27], [2.42, 2.44, 18.67], [0.91, 3.46, 18.84], [3.93, 1.42, 18.84], [1.51, 1.42, 19.89], [3.33, 3.46, 19.89], [0.0, 2.44, 20.07], [2.42, 0.0, 21.46], [0.6, 3.46, 21.46], [4.24, 1.42, 21.46], [4.83, 2.44, 22.85], [3.33, 3.47, 23.04], [1.5, 1.42, 23.06], [3.91, 1.4, 24.04], [0.91, 3.45, 24.1], [2.42, 2.44, 24.26], [4.83, 4.83, 25.54], [3.09, 3.37, 25.66], [1.76, 1.43, 25.7], [2.77, 2.11, 27.02], [2.62, 3.3, 28.16], [4.13, 1.19, 27.11], [2.87, 4.6, 49.02], [0.05, 0.59, 47.62], [4.42, 2.99, 47.67], [3.37, 4.46, 47.43], [0.91, 2.0, 47.07], [1.92, 3.42, 46.98], [2.39, 1.07, 46.91], [0.38, 1.92, 45.42], [3.79, 4.35, 45.56], [2.38, 2.77, 44.12], [1.85, 0.34, 44.11], [0.91, 1.81, 43.72], [3.34, 4.25, 43.8], [4.28, 0.85, 43.4], [4.81, 3.29, 43.41], [2.85, 4.15, 42.02], [1.38, 1.71, 42.02], [4.81, 0.14, 40.64], [4.27, 2.57, 40.64], [3.33, 4.06, 40.29], [0.91, 1.62, 40.29], [1.85, 3.1, 39.94], [2.39, 0.66, 39.94], [0.43, 1.52, 38.55], [3.81, 3.96, 38.55], [2.39, 2.39, 37.17], [1.85, 4.82, 37.17], [0.91, 1.43, 36.82], [3.33, 3.86, 36.82], [4.28, 0.46, 36.47], [4.81, 2.9, 36.48], [2.85, 3.76, 35.09], [1.38, 1.33, 35.09], [4.81, 4.61, 33.72], [4.27, 2.17, 33.71], [3.34, 3.65, 33.34], [0.9, 1.21, 33.34], [1.85, 2.7, 33.01], [2.39, 0.26, 33.01], [0.4, 1.09, 31.62], [3.83, 3.54, 31.62], [2.39, 1.94, 30.36], [1.88, 4.41, 30.3], [0.94, 0.98, 29.89], [3.32, 3.41, 29.87], [4.35, 4.84, 29.51], [4.8, 2.43, 29.53], [1.62, 0.95, 28.17]], "relaxed_positions_A": [[3.6, 1.44, 7.0], [1.26, 3.41, 6.98], [2.43, 2.43, 7.6], [4.84, 4.88, 8.6], [3.12, 3.44, 8.93], [1.72, 1.44, 8.93], [2.42, 2.44, 10.34], [0.92, 3.47, 10.45], [3.93, 1.4, 10.45], [1.51, 1.42, 11.53], [3.33, 3.46, 11.53], [4.84, 2.44, 11.67], [2.42, 0.0, 13.07], [0.6, 3.46, 13.07], [4.24, 1.42, 13.07], [4.84, 2.44, 14.47], [3.33, 3.46, 14.65], [1.51, 1.42, 14.65], [3.93, 1.42, 15.69], [0.91, 3.46, 15.69], [2.42, 2.44, 15.87], [4.84, 0.0, 17.27], [3.02, 3.46, 17.27], [1.82, 1.42, 17.27], [2.42, 2.44, 18.67], [0.91, 3.46, 18.84], [3.93, 1.42, 18.84], [1.51, 1.42, 19.89], [3.33, 3.46, 19.89], [0.0, 2.44, 20.07], [2.42, 0.0, 21.46], [0.6, 3.46, 21.46], [4.24, 1.42, 21.46], [4.83, 2.43, 22.86], [3.33, 3.46, 23.03], [1.5, 1.42, 23.06], [3.91, 1.39, 24.04], [0.91, 3.46, 24.09], [2.43, 2.44, 24.27], [4.84, 4.83, 25.57], [3.08, 3.37, 25.65], [1.77, 1.43, 25.69], [2.77, 2.11, 27.04], [2.64, 3.34, 28.15], [4.14, 1.22, 27.11], [2.87, 4.62, 49.01], [0.05, 0.6, 47.61], [4.43, 3.01, 47.66], [3.37, 4.48, 47.42], [0.91, 2.02, 47.06], [1.92, 3.44, 46.97], [2.4, 1.08, 46.9], [0.38, 1.94, 45.41], [3.79, 4.37, 45.56], [2.39, 2.79, 44.11], [1.85, 0.35, 44.11], [0.92, 1.83, 43.71], [3.34, 4.27, 43.79], [4.28, 0.87, 43.4], [4.81, 3.31, 43.4], [2.86, 4.17, 42.01], [1.39, 1.73, 42.01], [4.81, 0.16, 40.63], [4.27, 2.59, 40.63], [3.34, 4.07, 40.28], [0.91, 1.64, 40.28], [1.86, 3.11, 39.93], [2.39, 0.68, 39.93], [0.43, 1.53, 38.55], [3.81, 3.98, 38.54], [2.39, 2.4, 37.16], [1.85, 4.83, 37.16], [0.91, 1.44, 36.81], [3.33, 3.88, 36.81], [4.28, 0.48, 36.46], [4.81, 2.92, 36.47], [2.86, 3.78, 35.08], [1.39, 1.34, 35.08], [4.81, 4.63, 33.7], [4.27, 2.19, 33.7], [3.33, 3.67, 33.34], [0.91, 1.23, 33.35], [1.86, 2.71, 32.99], [2.38, 0.27, 33.0], [0.4, 1.12, 31.62], [3.84, 3.57, 31.61], [2.4, 1.97, 30.34], [1.89, 4.44, 30.28], [0.94, 1.02, 29.91], [3.32, 3.44, 29.88], [4.35, 4.88, 29.5], [4.8, 2.46, 29.52], [1.63, 0.99, 28.16]], "largest_force_eV_per_A": 0.109}, "notes_on_the_results": {"warnings": ["AlF₃'s bare levels, and so the dipole, are those of its partly filled plane, and may be far from a real surface's. So may the line-up, where the crystals hardly bond.", "The joined cell has rearranged, moving an atom of O in CdAs₂O₆ by 2.0 Å, and another search could end elsewhere."]}, "run_times": ["structure search with the learned potential PET-MAD and D3 (93 atoms): 374 s on 16 vCPUs (AMD EPYC).", "r²SCAN+rVV10 potentials and edges of a bulk crystal in our DFT code, 2 runs (8 to 9 atoms): 6 to 9 s each on 16 vCPUs (AMD EPYC).", "HSE06 band edges of a bulk crystal in our DFT code, 2 runs (8 to 9 atoms): 10 to 12 s each on 16 vCPUs (AMD EPYC, Intel Xeon).", "r²SCAN+rVV10 relaxation of a slab in our DFT code, 3 runs (45 to 93 atoms): 76 to 347 s each on 16 vCPUs (Intel Xeon).", "r²SCAN+rVV10 single point of a slab in our DFT code, 3 runs (45 to 93 atoms): 27 to 84 s each on 16 vCPUs (Intel Xeon)."]}